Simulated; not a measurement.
{"material": "P6₃/mmc Ti(0001) on Cc Ga₂Se₃(010)", "family": "metals on semiconductors and insulators", "design": {"substrate": "Ga2Se3", "film": "Ti", "fit": 1}, "method": "One abrupt interface between two stoichiometric slabs in vacuum, at 0 K, with the film strained to the substrate. Indices are on the axes of each space group's standard setting. Each crystal was relaxed beforehand in r²SCAN+rVV10 in VASP. The learned potential PET-MAD ranked its faces and endings, and with D3 chose the arrangement, and but for magnetic metals and some other magnets set the film's thinning and inner displacements and each slab's far face, which DFT holds as they are. r²SCAN+rVV10 in our DFT code (PAW, 480 eV, dipole correction) relaxed up to 6 Å on each side of the interface, and the same atoms of each slab alone, for up to three pairs of endings. The values are those of the pair with the highest work of separation less the cost of its two cuts, which is the potential's less what the bare slabs gain in DFT. Band edges are those of the unstrained bulk crystals in HSE06, plus any spin–orbit shift from r²SCAN in VASP, lined up by the atoms' potentials in each slab's middle, and followed to the interface along any field there.", "check_against_measurements": {"summary": "The barriers were compared with published measurements on 249 pairs, whatever face was measured and with a pair's two barriers related by its measured gap, and were 0.45 eV off for electrons and 0.53 for holes (root mean square), with the largest misses on wide gaps. Their differences between two substrates under one metal beat predicting none, though for electrons only narrowly without the gaps of over 5 eV, but those between two metals on one substrate didn't: they were 0.44 eV off against 0.38, though 70% of those measured at 0.2 eV or more had the right sign. The works were compared with those of 62 pairs, mostly from liquid drops on ceramics or glass and then raised by 28% (the median by which the solid metals' calculated surface energies exceed their liquids' measured surface tensions), and were 0.76 J/m² too high on average, most of all on nitrides, SiC and diamond, and their differences were worse than predicting none (1.04 against 0.54 J/m²). The dipole is unchecked. Where two metals' barriers were calculated to differ by 0.65 eV or more, the measured difference was typically a third of that, so a ranking of metals is the calculation's, and may not hold in real contacts. The 25 electron barriers that were calculated at 0.6 eV or less, with 1.5 eV or more for holes, were 0.5 eV too low on average. About a fifth of the library was added after this comparison: most of its magnets, ordered alloys and semimetals, every crystal of over 24 atoms, and those with Pr, Nd or a noble gas. Eleven electron barriers with those metals, seven of them Cr's, were then 0.77 eV off, or 0.43 without Cr on BN, which was 2.2 eV too low. Three more were stopped unfinished.", "properties": {"electron barrier": {"bar": "missed, with an error in a change of substrate of 0.63 eV, against a bar of 0.40 and 1.31 for predicting no change", "least_change_taken_as_resolved": "0.65 eV"}, "hole barrier": {"bar": "missed, with an error in a change of substrate of 0.80 eV, against a bar of 0.40 and 1.71 for predicting no change", "least_change_taken_as_resolved": "0.8 eV"}}, "failed": {"a barrier's change between two metals on one substrate": "an error of 0.44 eV, against a bar of 0.40 and 0.38 for predicting no change", "work of separation": "an error in a change of 1.04 J/m², against a bar of 0.45 and 0.54 for predicting no change"}}, "known_limit": "Against measurements of liquid metals on crystals with a gap, this method's works of separation did worse than predicting no change. They are those of ideal, clean faces, and can be many times the measured ones, above all on diamond, SiC and nitrides. Our DFT code often warns that a k-mesh, which is shifted off Γ, lacks the crystal's symmetry. For 107 bulk crystals with that warning, the HSE06 gaps were within 0.1 eV of VASP's. Its effect on the slabs is untested.", "warnings": ["Nothing tests how far the two crystals would react in time, or whether this interface could be grown. Other faces, endings or oxygen contents can give very different values."], "caution": "Some of these results are doubtful; see the notes after them.", "substrate": {"formula": "Ga2Se3", "space_group": "Cc", "lattice_lengths_A": [6.68, 11.665, 6.658], "face": "(010)", "cells_in_the_ending": 1, "outer_planes_before_relaxing": "GaSe₂, Ga₂Se₂ at 2.0 Å", "on_the_relaxed_bare_face": "each element's outermost atom lies at a depth of 0.0 Å for Se and 0.6 Å for Ga", "hse06_gap_eV": 2.06, "r2scan_rvv10_gap_without_spin_orbit_coupling_eV": 1.6, "spin_orbit_coupling_included": true, "bare_ionisation_energy_eV": 5.8, "bare_electron_affinity_eV": 3.75}, "film": {"formula": "Ti", "space_group": "P6_3/mmc", "lattice_lengths_A": [2.93, 2.93, 4.638], "face": "(0001)", "cells_in_the_ending": 1, "outer_planes_before_relaxing": "Ti, Ti at 2.3 Å", "note": "The lattice lengths are the unstrained crystal's, and the bare levels the strained film's.", "bare_work_function_eV": 4.61}, "fit": "11 cells of Ti(0001) on 2 of Ga₂Se₃(010), with [5-4-10] along [101], in 84.2 Å² and 135 atoms; the film is strained by +4.3% and −1.2% in the plane and −1.4% along its normal", "values": {"electron_barrier_eV": 0.98, "hole_barrier_eV": 1.08, "work_of_separation_J_per_m2": 2.64, "shortest_distance_across_A": 2.48, "interface_dipole_eV": -0.12}, "standard_errors": {}, "definitions": {"electron_barrier_eV": "The substrate's conduction edge less the Fermi level.", "hole_barrier_eV": "The Fermi level less the substrate's valence edge.", "work_of_separation_J_per_m2": "The energy to part the interface into two relaxed slabs, with the film still strained.", "shortest_distance_across_A": "The shortest distance between an atom of the substrate and one of the film.", "interface_dipole_eV": "How far joining raises the film's levels against the substrate's, from where a common vacuum level puts them."}, "search": ["the learned potential PET-MAD, with D3's dispersion, relaxed 32 placings, and has a work of separation of 2.75 J/m² for this one", "Ga₂Se₃ ends, before relaxing and in one cell of its face, in GaSe₂, Ga₂Se₂ at 2.0 Å", "Ti ends, before relaxing and in one cell of its face, in Ti, Ti at 2.3 Å"], "other_endings": [], "bonding": "shortest distance across 2.48 Å (Ti–Se, the film's atom first); contacts within 1.17 times their covalent radii and 0.7 Å of both atoms' shortest: Ti–Se 16.6 per nm² at 2.48–3.12 Å, Ti–Ga 7.1 per nm² at 2.51–2.89 Å", "structure": {"cell_A": [[4.516, 6.327, 0.0], [-8.8, 6.327, 0.0], [0.0, 0.0, 46.08]], "symbols": "Se Se Ga Se Ga Ga Se Ga Se Se Se Se Ga Se Ga Ga Se Ga Se Se Se Se Ga Se Ga Ga Se Ga Se Se Se Se Ga Se Ga Ga Se Ga Se Se Se Se Ga Se Ga Ga Se Ga Se Se Se Se Ga Se Ga Ga Se Ga Se Se Se Se Ga Se Ga Ga Se Ga Se Se Se Se Ga Se Ga Ga Se Ga Se Se Ti Ti Ti Ti Ti Ti Ti Ti Ti Ti Ti Ti Ti Ti Ti Ti Ti Ti Ti Ti Ti Ti Ti Ti Ti Ti Ti Ti Ti Ti Ti Ti Ti Ti Ti Ti Ti Ti Ti Ti Ti Ti Ti Ti Ti Ti Ti Ti Ti Ti Ti Ti Ti Ti Ti", "substrate_atoms": 80, "positions_from_the_learned_potential_A": [[2.2, 5.34, 6.75], [0.12, 2.29, 6.9], [-2.51, 6.4, 7.36], [-5.51, 8.56, 8.73], [-3.2, 9.31, 8.84], [1.28, 6.08, 8.82], [-1.08, 5.41, 9.02], [-6.53, 9.49, 10.76], [2.35, 5.49, 10.83], [0.04, 2.11, 10.85], [-5.43, 8.44, 12.7], [-0.95, 5.5, 12.72], [-3.22, 9.49, 12.76], [2.21, 5.43, 14.58], [-4.25, 12.46, 14.65], [-6.5, 9.3, 14.72], [-0.05, 2.26, 14.8], [-5.48, 6.33, 16.62], [-5.35, 8.66, 16.66], [-1.03, 5.27, 16.68], [2.29, 5.27, 18.53], [0.12, 2.33, 18.55], [-2.15, 6.33, 18.59], [-5.52, 8.59, 20.41], [-3.18, 9.3, 20.48], [1.22, 6.13, 20.56], [-1.12, 5.43, 20.63], [2.25, 3.17, 22.45], [2.38, 5.5, 22.49], [0.04, 2.11, 22.51], [-5.42, 8.45, 24.4], [-0.83, 5.46, 24.52], [-3.21, 9.55, 24.36], [2.3, 5.61, 26.16], [-4.08, 12.42, 26.34], [2.24, 3.2, 26.22], [-0.01, 2.27, 26.56], [-4.76, 5.49, 28.54], [-5.72, 9.06, 28.44], [-1.88, 5.93, 28.65], [-4.46, 5.34, 6.75], [-2.03, 8.62, 6.9], [4.15, 6.4, 7.36], [1.15, 8.56, 8.73], [-1.06, 2.98, 8.84], [-5.38, 6.08, 8.82], [-3.23, 11.74, 9.02], [-4.39, 3.16, 10.76], [-4.31, 5.49, 10.83], [-2.1, 8.44, 10.85], [1.22, 8.44, 12.7], [-7.61, 5.5, 12.72], [-1.08, 3.17, 12.76], [-4.45, 5.43, 14.58], [-2.1, 6.13, 14.65], [0.15, 9.3, 14.72], [-2.19, 8.59, 14.8], [1.18, 6.33, 16.62], [-3.21, 2.33, 16.66], [-3.18, 11.6, 16.68], [-4.36, 5.27, 18.53], [-2.02, 8.66, 18.55], [4.51, 6.33, 18.59], [1.14, 8.59, 20.41], [-1.03, 2.97, 20.48], [-5.43, 6.13, 20.56], [-3.26, 11.75, 20.63], [0.11, 9.49, 22.45], [-4.28, 5.5, 22.49], [-2.11, 8.44, 22.51], [1.24, 8.4, 24.35], [-7.59, 5.55, 24.32], [-1.07, 3.13, 24.44], [-4.58, 5.38, 26.14], [-2.27, 6.13, 26.21], [0.12, 9.28, 26.3], [-2.25, 8.61, 26.42], [2.02, 5.66, 28.55], [1.28, 8.47, 28.38], [-3.04, 11.66, 28.55], [-3.93, 9.32, 39.33], [-2.26, 9.48, 37.19], [-3.87, 9.33, 34.86], [-2.35, 9.21, 32.49], [-3.86, 9.45, 30.16], [-4.3, 12.19, 39.33], [-7.14, 6.03, 37.19], [-4.24, 12.21, 34.86], [-7.12, 6.05, 32.6], [4.34, 6.08, 30.47], [-6.37, 7.59, 39.33], [-4.7, 7.76, 37.19], [-6.31, 7.6, 34.86], [-4.91, 7.93, 32.46], [-6.41, 7.37, 30.15], [1.69, 7.02, 39.33], [-1.15, 0.85, 37.19], [1.75, 7.03, 34.86], [-1.14, 0.9, 32.67], [1.58, 7.06, 30.63], [-0.38, 2.41, 39.33], [1.29, 2.58, 37.19], [-0.32, 2.43, 34.86], [1.08, 2.45, 32.33], [-0.67, 2.37, 29.99], [2.06, 4.14, 39.33], [-5.07, 10.63, 37.19], [2.12, 4.15, 34.86], [-4.88, 10.63, 32.58], [2.16, 4.04, 30.51], [-1.12, 8.17, 39.33], [0.55, 8.33, 37.19], [-1.06, 8.18, 34.86], [0.41, 8.57, 32.5], [-1.02, 8.19, 30.06], [-3.19, 3.56, 39.33], [-1.52, 3.73, 37.19], [-3.13, 3.58, 34.86], [-1.56, 3.64, 32.5], [-3.2, 3.85, 30.27], [-0.75, 5.29, 39.33], [0.92, 5.46, 37.19], [-0.69, 5.3, 34.86], [1.03, 5.37, 32.71], [-0.41, 5.08, 30.45], [-6.0, 4.72, 39.33], [-4.33, 4.88, 37.19], [-5.94, 4.73, 34.86], [-4.19, 4.98, 32.67], [-5.91, 4.62, 30.64], [-3.56, 6.44, 39.33], [-1.89, 6.61, 37.19], [-3.5, 6.45, 34.86], [-1.6, 6.58, 32.51], [-3.51, 6.66, 30.53]], "relaxed_positions_A": [[2.2, 5.34, 6.75], [0.12, 2.29, 6.9], [-2.51, 6.4, 7.36], [-5.51, 8.56, 8.73], [-3.2, 9.31, 8.84], [1.28, 6.08, 8.82], [-1.08, 5.41, 9.02], [-6.53, 9.49, 10.76], [2.35, 5.49, 10.83], [0.04, 2.11, 10.85], [-5.43, 8.44, 12.7], [-0.95, 5.5, 12.72], [-3.22, 9.49, 12.76], [2.21, 5.43, 14.58], [-4.25, 12.46, 14.65], [-6.5, 9.3, 14.72], [-0.05, 2.26, 14.8], [-5.48, 6.33, 16.62], [-5.35, 8.66, 16.66], [-1.03, 5.27, 16.68], [2.29, 5.27, 18.53], [0.12, 2.33, 18.55], [-2.15, 6.33, 18.59], [-5.52, 8.59, 20.41], [-3.18, 9.3, 20.48], [1.22, 6.13, 20.56], [-1.12, 5.43, 20.63], [2.25, 3.17, 22.45], [2.38, 5.5, 22.49], [0.04, 2.11, 22.51], [-5.42, 8.43, 24.34], [-0.78, 5.5, 24.59], [-3.22, 9.52, 24.38], [2.33, 5.61, 26.28], [-4.05, 12.46, 26.35], [2.35, 3.18, 26.23], [0.11, 2.28, 26.4], [-4.58, 5.19, 28.5], [-5.61, 8.98, 28.5], [-1.8, 5.96, 28.68], [-4.46, 5.34, 6.75], [-2.03, 8.62, 6.9], [4.15, 6.4, 7.36], [1.15, 8.56, 8.73], [-1.06, 2.98, 8.84], [-5.38, 6.08, 8.82], [-3.23, 11.74, 9.02], [-4.39, 3.16, 10.76], [-4.31, 5.49, 10.83], [-2.1, 8.44, 10.85], [1.22, 8.44, 12.7], [-7.61, 5.5, 12.72], [-1.08, 3.17, 12.76], [-4.45, 5.43, 14.58], [-2.1, 6.13, 14.65], [0.15, 9.3, 14.72], [-2.19, 8.59, 14.8], [1.18, 6.33, 16.62], [-3.21, 2.33, 16.66], [-3.18, 11.6, 16.68], [-4.36, 5.27, 18.53], [-2.02, 8.66, 18.55], [4.51, 6.33, 18.59], [1.14, 8.59, 20.41], [-1.03, 2.97, 20.48], [-5.43, 6.13, 20.56], [-3.26, 11.75, 20.63], [0.11, 9.49, 22.45], [-4.28, 5.5, 22.49], [-2.11, 8.44, 22.51], [1.21, 8.46, 24.38], [-7.6, 5.52, 24.32], [-1.15, 3.17, 24.39], [-4.59, 5.29, 26.14], [-2.39, 6.19, 26.13], [0.14, 8.95, 26.84], [-2.47, 8.59, 26.44], [1.61, 5.56, 28.61], [2.42, 8.38, 28.76], [-2.93, 11.74, 28.6], [-3.78, 9.29, 39.46], [-2.11, 9.46, 37.31], [-3.72, 9.31, 34.98], [-2.19, 9.28, 32.56], [-3.77, 9.37, 30.24], [-4.15, 12.17, 39.46], [-6.99, 6.01, 37.31], [-4.09, 12.18, 34.98], [-6.95, 6.0, 32.71], [4.51, 5.94, 30.6], [-6.22, 7.57, 39.46], [-4.55, 7.73, 37.31], [-6.16, 7.58, 34.98], [-4.67, 7.82, 32.6], [-6.3, 7.39, 30.32], [1.84, 6.99, 39.46], [-1.0, 0.83, 37.31], [1.9, 7.01, 34.98], [-0.92, 0.87, 32.8], [1.84, 6.97, 30.76], [-0.24, 2.39, 39.46], [1.44, 2.56, 37.31], [-0.17, 2.41, 34.98], [1.41, 2.48, 32.64], [-0.24, 2.41, 30.44], [2.21, 4.12, 39.46], [-4.92, 10.61, 37.31], [2.27, 4.13, 34.98], [-4.8, 10.57, 32.71], [2.28, 4.06, 30.58], [-0.97, 8.14, 39.46], [0.7, 8.31, 37.31], [-0.91, 8.16, 34.98], [0.58, 8.42, 32.65], [-0.91, 8.11, 30.22], [-3.05, 3.54, 39.46], [-1.37, 3.71, 37.31], [-2.98, 3.56, 34.98], [-1.4, 3.65, 32.68], [-3.04, 3.7, 30.44], [-0.6, 5.27, 39.46], [1.07, 5.43, 37.31], [-0.54, 5.28, 34.98], [1.18, 5.34, 32.83], [-0.33, 5.24, 30.57], [-5.86, 4.69, 39.46], [-4.18, 4.86, 37.31], [-5.79, 4.71, 34.98], [-4.07, 4.87, 32.77], [-5.77, 4.68, 30.64], [-3.41, 6.42, 39.46], [-1.74, 6.58, 37.31], [-3.35, 6.43, 34.98], [-1.56, 6.59, 32.65], [-3.41, 6.51, 30.59]], "largest_force_eV_per_A": 0.069}, "notes_on_the_results": {"warnings": ["The joined cell has rearranged, moving an atom of Ga in Ga₂Se₃ by 1.5 Å, and another search could end elsewhere.", "The crystals have begun to react or mix, and the values include that. These atoms have lost at least half of their shortest bonds to their own crystal, and are bonded to the other: 1 Se of Ga₂Se₃ (from Ga to Ti)."]}, "run_times": ["structure search with the learned potential PET-MAD and D3 (135 atoms): 256 s on 16 vCPUs (AMD EPYC).", "r²SCAN+rVV10 potentials and edges of a bulk crystal in our DFT code (10 atoms): 39 s on 16 vCPUs (AMD EPYC).", "HSE06 band edges of a bulk crystal in our DFT code (10 atoms): 19 s on 16 vCPUs (AMD EPYC).", "r²SCAN+rVV10 relaxation of a slab in our DFT code, 4 runs (55 to 135 atoms): 59 to 1,790 s each on 16 vCPUs (Intel Xeon).", "r²SCAN+rVV10 single point of a slab in our DFT code, 3 runs (55 to 135 atoms): 106 to 882 s each on 16 vCPUs (Intel Xeon)."]}